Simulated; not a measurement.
{"formula": "Fr2KCdF6", "space_group": "Fm-3m", "property": "magnetic ground state among collinear orders", "method": {"name": "r²SCAN", "program": "dft", "known_error": "On oxides and halides that come out as metals without a U in our tests, it told rightly whether a magnet has a net moment or is an antiferromagnet in 25 of 44, and gave moments to 32 of 38 that have no magnetic order."}, "notes": ["The moments are spins alone, and a site's is that within a sphere whose radius is about 0.4 of its atom's shortest bond.", "The values with spin–orbit coupling rest on a further run, with no atom moved and the spins started along c. All the others leave it out.", "Nearly all the compounds of Fr from which the hull is built are copies of like elements' compounds, so a missing competing phase is likelier than usual.", "Without a U, r²SCAN can turn an insulating oxide or halide with moments into a metal.", "r²SCAN can give a metal moments that are too large, or that the real one lacks, and can choose the wrong order."], "caution": "Some of these results are doubtful; see the notes after them.", "structure": {"cell": {"a": 9.372}, "sites": [["Fr", "8c", 0.25, 0.25, 0.25], ["K", "4a", 0, 0, 0], ["Cd", "4b", 0.5, 0.5, 0.5], ["F", "24e", 0.2718, 0, 0]], "relaxed_in": "r²SCAN", "starting_structure": "a guess, made by putting other elements into another crystal's structure, with its cell estimated from like compounds, by learned potentials and a fit to DFT's volumes"}, "values": {"magnetic_order": "ferromagnetic", "kind_of_order_is_decided_in_this_method": false, "net_moment_μB_per_formula_unit": 1.0, "magnetisation_T": 0.057, "site_moments_μB": {"Cd": 0.2, "F": 0.14}, "spin_polarisation_at_fermi_level_percent": -100, "whole_band_gap_of_the_insulating_spin_eV": 6.36, "with_spin_orbit": {"sizes_of_spin_moments_μB": {"Cd": 0.2}, "net_spin_moment_μB_per_formula_unit": 1.0}, "without_it_on_the_same_k_points": {"sizes_of_spin_moments_μB": {"Cd": 0.2}, "net_spin_moment_μB_per_formula_unit": 1.0}, "list_of_orders": [{"order": "parallel spins", "energy_meV_per_magnetic_atom": 0}, {"order": "spins opposed in 2/3 of the Cd–Cd pairs at 6.63 Å", "energy_meV_per_magnetic_atom": 2.3}, {"order": "spins opposed in 1/4 of the Cd–Cd pairs at 6.63 Å", "energy_meV_per_magnetic_atom": 12.7}, {"order": "spins opposed in half of the Cd–Cd pairs at 6.63 Å", "energy_meV_per_magnetic_atom": 32}]}, "ground_state": {"method": "r²SCAN", "program": "dft", "energy_above_hull_meV_per_atom": 0}, "notes_on_the_results": {"notes": ["By their coarse meshes of k-points, the list's energies can be several meV off.", "The polarisation is averaged over about 0.1 eV, and is negative since it favours the minority spin.", "The crystal's relaxation began in space group I4/m with 10 atoms in the primitive cell, and ended within 0.03 Å of the higher symmetry of space group Fm-3m.", "The magnetic order is undecided, since the lowest states are too close to rank with confidence. One of them has opposed spins and no net moment, and the values are for another.", "This is the lowest state found from seven collinear starts. The list's distances and energies, per Cd, are from rougher runs with fewer k-points, on the structure relaxed from parallel spins. With the two compared states relaxed and with the full k-points, the best other state lies 1.6 meV per Cd higher. The list leaves out the state without moments, which lies at +137.", "The Cd ions lie on a symmetry axis and, by a rough count from the net moment, may have their d level partly filled. Uniform strains that split it led to no clearly lower state, but no run started from a Jahn–Teller distortion that alternates from ion to ion. So r²SCAN could have missed a gap that needs such a distortion, or an order of the orbitals or charges.", "It is a half-metal, with its gap in the majority spin."]}}